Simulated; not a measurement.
{"series": "Adsorption of the compounds MCl4 on bare Cu₂O(111)", "what_changes": "the central atom M", "about": "These values are gathered from the members' own records, and the series may have further members that aren't given here. A pair of members is compared in the methods that have both. The methods disagree on it if two put it in opposite orders, each by more than any stated margin, and it's otherwise too close to tell if one is within that margin. Signs are counted likewise. A percentage is null where the mean size is within the margin. Agreement between methods doesn't show that they're right.", "quantities": [{"quantity": "adsorption energy, in eV", "methods_and_checks": ["Plane-wave PAW DFT, with one adsorbate in a periodic slab's cell. A learned potential proposed the poses, r²SCAN+rVV10 relaxed the best, and the other functionals took its lowest structure, which they relaxed again on metals and left as it was elsewhere, so another form may be lower in them. Each value is for the lowest structure found in which the adsorbate stays whole, counted from the clean slab and the free adsorbate, and is negative for binding. A member that reacted in every start, or in effect in its lowest structure, is missing. Reactions weren't searched for and no barrier was calculated, so a member with no remark on a lower product may be only metastable too. Members can also differ in their cell, as each one's coverage shows, and unlike surfaces in their slab's thickness and in how fully they're ended."], "members": [{"member": "SiCl4", "note": "0.8 per nm²; Si bonded to the surface's O at 1.62 Å, with 1 Cu–O bond of the slab opened; counted from a metastable form of the clean slab; its class is unchecked against measurements; its own record has a doubt. ", "r²SCAN+rVV10": -1.05, "rev-vdW-DF2": -0.87, "RPBE-D3": -0.98, "HSE06-D3": -0.79, "ωB97M-V": -0.27}, {"member": "TiCl4", "note": "0.8 per nm²; Ti bonded to the surface's O at 1.90 Å; counted from a metastable form of the clean slab; its class is unchecked against measurements; its own record has a doubt", "r²SCAN+rVV10": -3.08, "rev-vdW-DF2": -2.71, "RPBE-D3": -2.66, "HSE06-D3": -3.47, "ωB97M-V": -3.16}, {"member": "ZrCl4", "note": "0.8 per nm²; Zr bonded to the surface's O at 1.87 Å, with 1 Zr–Cl bond much stretched, with 3 Cu–O bonds of the slab opened; counted from another form of the clean slab, 0.11 eV below its first in r²SCAN+rVV10; on a denser k-mesh than usual; this state may have a partly filled band, so its energy may depend more than usual on the coverage; its class is unchecked against measurements; its own record has a doubt", "r²SCAN+rVV10": -3.94, "rev-vdW-DF2": -3.35, "RPBE-D3": -3.55}, {"member": "HfCl4", "note": "0.8 per nm²; Hf bonded to the surface's O at 1.88 Å, with 1 Hf–Cl bond much stretched, with 2 Cu–O bonds of the slab opened; counted from another form of the clean slab, 0.11 eV below its first in r²SCAN+rVV10; on a denser k-mesh than usual; this state may have a partly filled band, so its energy may depend more than usual on the coverage; its class is unchecked against measurements; its own record has a doubt", "r²SCAN+rVV10": -3.86, "rev-vdW-DF2": -3.24, "RPBE-D3": -3.38}], "agreement": {"margin": 0.05, "all methods": {"on_each_member's_sign": {"agree": 4, "disagree": 0}, "on_each_pair's_order": {"agree": 6, "disagree": 0}}, "rev-vdW-DF2 against r²SCAN+rVV10": {"on_each_member's_sign": {"agree": 4, "disagree": 0}, "on_each_pair's_order": {"agree": 6, "disagree": 0}, "mean_difference": 0.44, "mean_absolute_difference_as_percent_of_the_mean_size": 14.8, "mean_absolute_difference_in_changes_between_members_as_percent_of_their_mean_size": 16.3}, "RPBE-D3 against r²SCAN+rVV10": {"on_each_member's_sign": {"agree": 4, "disagree": 0}, "on_each_pair's_order": {"agree": 6, "disagree": 0}, "mean_difference": 0.34, "mean_absolute_difference_as_percent_of_the_mean_size": 11.4, "mean_absolute_difference_in_changes_between_members_as_percent_of_their_mean_size": 13.3}, "HSE06-D3 against r²SCAN+rVV10": {"on_each_member's_sign": {"agree": 2, "disagree": 0}, "on_each_pair's_order": {"agree": 1, "disagree": 0}, "mean_difference": -0.065, "mean_absolute_difference_as_percent_of_the_mean_size": 15.7, "mean_absolute_difference_in_changes_between_members_as_percent_of_their_mean_size": 32.0}, "ωB97M-V against r²SCAN+rVV10": {"on_each_member's_sign": {"agree": 2, "disagree": 0}, "on_each_pair's_order": {"agree": 1, "disagree": 0}, "mean_difference": 0.35, "mean_absolute_difference_as_percent_of_the_mean_size": 20.8, "mean_absolute_difference_in_changes_between_members_as_percent_of_their_mean_size": 42.4}}}]}